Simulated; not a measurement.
{"property": "segregation of a dopant, solute or vacancy to a planar fault", "host": "ZnS", "host_structure": "zinc-blende", "fault": "intrinsic stacking fault on (1 1 1)", "guest": "Cl on a site of S, at a charge of +1", "series": ["Guests on sites of S at the intrinsic stacking fault on (1 1 1) in zinc-blende ZnS"], "definition": "A segregation energy is that of the cell with the guest at a site, less that with it at the reference, 12.1 Å from the fault's middle. A negative one means that the fault binds the guest. The cell has a uniform background of opposite charge, and no free carriers. The record is for this charge alone, which needn't be the stable one. The fault is polar: in r²SCAN an electron's potential energy steps by +0.022 eV across it, as the height rises towards the cation face. So a positive guest lies 0.022 eV higher anywhere below the fault, until free carriers screen the step. Its energies are shifted to count from the crystal on the other side, with the repeated cell's own field taken out. Every method takes r²SCAN's step, so they agree more than they otherwise would.", "method": "r²SCAN, with plane waves and PAW, in a fixed periodic cell of 192 sites, in which the faults lie 25 Å apart and the guest 13.2 Å from its images. The learned potential PET-MAD, which knows no charge, relaxed 24 starts, with the guest or its neighbours pushed off each site. r²SCAN relaxed every atom, from each ideal site, shaken and without symmetry. The plane waves faded out smoothly about a cutoff of 360 eV, with Gaussian smearing of 0.01 eV, and energies are taken to zero width. The k-mesh was 2×2×1, shifted off Γ. The DFT code's search for lower electronic states ran on each final structure, and included magnetic ones. HSE06 and PBEsol repeated the main sites as single points on r²SCAN's structures, at 390 and 390 eV. The structures were scaled by 0.994 for PBEsol, which brings the pure host to that functional's own volume. There is no spin–orbit coupling, and no vibration or temperature. Neighbours are listed out to 2.85 Å, or to 1.22 times the nearest one's distance if that is more.", "known_errors": "No segregation energy has been checked against a measurement. Wider or longer cells moved ten guests' energies by 0.003 eV (3%) on average, and at most by 0.019. A search with about three times the starts, and harder shakes, changed one of 32 cases drawn at random by over 0.01 eV: an interstitial H, by 0.08. None of those guests had a lone pair.", "segregation_energy_on_the_site_nearest_the_fault's_middle_eV": {"r2SCAN": -0.002, "HSE06": 0.005, "PBEsol": -0.001}, "agreement": "Every method is within 0.01 of zero.", "lowest_site_near_the_fault": {"height_ang": 2.73, "segregation_energy_eV": {"r2SCAN": -0.011, "HSE06": -0.011, "PBEsol": -0.01}}, "sites": [{"height_ang": -0.39, "segregation_energy_eV": {"r2SCAN": -0.002, "HSE06": 0.005, "PBEsol": -0.001}, "r2SCAN": {"without_the_guest": {"stacking": "hexagonal", "neighbours_ang": "4 Zn at 2.337", "bader_charge_e": -0.98}, "neighbours_ang": "3 Zn at 2.568, 1 Zn at 2.583", "move_off_the_site_ang": 0.0, "bader_charge_e": -0.67, "gap_on_a_mesh_that_misses_the_band_edges_eV": 3.19}}, {"height_ang": 2.73, "segregation_energy_eV": {"r2SCAN": -0.011, "HSE06": -0.011, "PBEsol": -0.01}, "r2SCAN": {"without_the_guest": {"stacking": "hexagonal", "neighbours_ang": "4 Zn at 2.335", "bader_charge_e": -0.97}, "neighbours_ang": "3 Zn at 2.565, 1 Zn at 2.588", "move_off_the_site_ang": 0.0, "bader_charge_e": -0.66, "gap_on_a_mesh_that_misses_the_band_edges_eV": 3.19}}, {"height_ang": -3.51, "segregation_energy_eV": {"r2SCAN": 0.019}, "r2SCAN": {"without_the_guest": {"stacking": "cubic", "neighbours_ang": "4 Zn at 2.336", "bader_charge_e": -0.97}, "neighbours_ang": "3 Zn at 2.570, 1 Zn at 2.578", "move_off_the_site_ang": 0.0, "bader_charge_e": -0.67, "gap_on_a_mesh_that_misses_the_band_edges_eV": 3.16}}, {"height_ang": 5.84, "segregation_energy_eV": {"r2SCAN": -0.002}, "r2SCAN": {"without_the_guest": {"stacking": "cubic", "neighbours_ang": "4 Zn at 2.334", "bader_charge_e": -0.97}, "neighbours_ang": "3 Zn at 2.565, 1 Zn at 2.589", "move_off_the_site_ang": 0.0, "bader_charge_e": -0.66, "gap_on_a_mesh_that_misses_the_band_edges_eV": 3.16}}, {"height_ang": -9.74, "segregation_energy_eV": {"r2SCAN": 0.022}, "r2SCAN": {"without_the_guest": {"stacking": "cubic", "neighbours_ang": "4 Zn at 2.334", "bader_charge_e": -0.97}, "neighbours_ang": "3 Zn at 2.566, 1 Zn at 2.580", "move_off_the_site_ang": 0.0, "bader_charge_e": -0.66, "gap_on_a_mesh_that_misses_the_band_edges_eV": 3.11}}, {"height_ang": 12.07, "role": "the reference", "stands_at_eV": 0.0, "r2SCAN": {"without_the_guest": {"stacking": "cubic", "neighbours_ang": "4 Zn at 2.334", "bader_charge_e": -0.97}, "neighbours_ang": "3 Zn at 2.566, 1 Zn at 2.579", "move_off_the_site_ang": 0.0, "bader_charge_e": -0.66, "gap_on_a_mesh_that_misses_the_band_edges_eV": 3.12}}], "clean_fault_r2SCAN": {"energy_mJ_per_m2": 12.4, "expansion_along_the_normal_ang": 0.019, "volume_for_each_site_ang3": 19.59}, "perfect_crystal_r2SCAN": {"space_group": "F-43m (216)", "unstrained_cell_to_which_the_indices_refer": {"a_ang": 5.39, "b_ang": 5.39, "c_ang": 5.39, "alpha": 90.0, "beta": 90.0, "gamma": 90.0}, "bulk_modulus_at_fixed_shape_and_sites_GPa": 79, "unstrained_gap_eV": 2.71}, "structures_r2SCAN": {"about": "The atoms are those nearest the guest, in Å from it, with z along the fault's normal.", "cell_ang": [[11.435, -6.602, 0.0], [0.0, 13.203, 0.0], [0.0, 0.0, 24.915]], "at_a_height_of_-0.39_ang": ["Cl 0.000 0.000 0.000", "Zn 2.096 1.210 0.859", "Zn 0.000 -2.420 0.859", "Zn -2.097 1.211 0.860", "Zn 0.000 0.000 -2.583", "S 1.897 3.317 -0.011", "S -1.925 -3.301 -0.011", "S -3.821 -0.016 -0.011", "S -1.896 3.318 -0.011", "S 3.822 -0.016 -0.011", "S 1.925 -3.301 -0.011", "S -1.923 1.110 -3.120", "S 1.923 1.110 -3.120", "S 0.000 -2.221 -3.120", "S 1.908 1.101 3.136", "S 0.000 -2.203 3.136", "S -1.908 1.102 3.136", "Zn 0.000 0.000 3.913"], "at_the_reference": ["Cl 0.000 0.000 0.000", "Zn -2.095 -1.209 0.858", "Zn 0.000 2.418 0.858", "Zn 2.094 -1.209 0.859", "Zn -0.001 0.000 -2.579", "S 3.820 0.013 -0.012", "S 1.921 3.302 -0.012", "S -1.899 -3.315 -0.012", "S 1.899 -3.316 -0.012", "S -3.821 0.013 -0.012", "S -1.922 3.302 -0.012", "S -1.900 -1.096 3.130", "S 0.000 2.193 3.131", "S 1.899 -1.097 3.131", "S 1.922 1.110 -3.115", "S -0.001 -2.220 -3.115", "S -1.923 1.110 -3.115"]}, "run_times": ["r²SCAN relaxation of the perfect crystal, in the DFT code (2 atoms): 7 s on 8 vCPUs (AMD EPYC).", "r²SCAN relaxation of a fault, with single points of it and of the perfect crystal, in the DFT code, 2 runs (16 to 28 atoms): 29 to 82 s each on 16 vCPUs (AMD EPYC).", "a search of a guest's sites and forms on the learned potential PET-MAD (192 atoms): 92 s on 16 vCPUs (AMD EPYC).", "r²SCAN runs of the wide cell without a guest, in the DFT code, 2 runs (192 atoms): 28 to 81 s each on 16 vCPUs (AMD EPYC, AMD EPYC 9755).", "r²SCAN relaxation and single point of a guest at one site, in the DFT code, 6 runs (192 atoms): 370 to 513 s each on 16 vCPUs (AMD EPYC 9755).", "HSE06 single points on r²SCAN's structures, in the DFT code (192 atoms): 59 s on one H100.", "PBEsol search for the perfect crystal's volume, in the DFT code (2 atoms): 4 s on 8 vCPUs (AMD EPYC).", "PBEsol single points on r²SCAN's structures, in the DFT code, 3 runs (192 atoms): 194 to 203 s each on 16 vCPUs (AMD EPYC 9755)."]}